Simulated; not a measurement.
{"series": "Wet etching by HF with H₃O⁺, with 3 further water molecules: Si–H, with SiH₃ or GeH₃ on the centre", "what_changes": "the number of GeH₃ groups on the centre", "about": "These values are gathered from the members' own records, and the series may have further members that aren't given here. A pair of members is compared in the methods that have both. The methods disagree on it if two put it in opposite orders, each by more than any stated margin, and it's otherwise too close to tell if one is within that margin. Signs are counted likewise. A percentage is null where the mean size is within the margin. Agreement between methods doesn't show that they're right.", "quantities": [{"quantity": "the free-energy barrier at 25 °C, in kJ/mol, as the largest rise from the separate reactants, their complex or an intermediate", "methods_and_checks": ["Each cluster is a free molecule, whose name gives the bond that breaks after a dash, or as atoms 1 and 2 of its SMILES, and one step's rate isn't a film's etch rate. The functionals' values are def2-TZVPD single points by PySCF 2.15.1, in SMD water unless another continuum is named, on B3LYP-D4's structures, which a learned potential proposed, and with B3LYP-D4's vibrations. Any CCSD(T) is Psi4 1.11's DLPNO, with MP2's correction to the basis limit and ωB97M-V's solvation. The separate reactants are the cluster alone, and the etchant with its waters, each at 1 mol/L but for water, which is pure. Every method's barrier is along the path whose top is the lowest found by ωB97M-V, though it may start from a minimum beside that path, and every method's highest free energy is on that same path, which needn't be the lowest by the other methods. These calculations missed their check against measurements. ωB97M-V's barriers are 13 kJ/mol (17%) off on average for molecules in water, and order 49 of 53 clearly different pairs rightly, but its differences are about as far off as the measured ones are large. Against films' etch rates it's 27 kJ/mol (30%) off for Si, Ge and their compounds, and 44 (54%) too low for metals' oxides. It orders only 24 of 35 clear pairs of films rightly, and wrongly makes nitride faster than silica in dilute HF, and Ge slower than Si in H₂O₂.", "The etchant's parts start together, and the cost of bringing them together from a dilute bath is left out."], "members": [{"member": "Si(SiH₃)₃–H", "note": "Direct. Its zero leaves out the coming together of HF and H₃O⁺ from a dilute bath, whose free energy is +21 kJ/mol by ωB97M-V at 1 mol/L, from three waters round each.", "ωB97M-V": 113.8, "PBE0-D3(BJ)": 113.5, "r²SCAN-D4": 105.1, "LC-ωPBE-D3(BJ)": 117.4, "ωB97M-V in C-PCM": 129.3}, {"member": "Si(GeH₃)₃–H", "note": "Direct. Its zero leaves out the coming together of HF and H₃O⁺ from a dilute bath, whose free energy is +21 kJ/mol by ωB97M-V at 1 mol/L, from three waters round each.", "ωB97M-V": 108.8, "PBE0-D3(BJ)": 108.6, "r²SCAN-D4": 99.2, "LC-ωPBE-D3(BJ)": 111.8, "ωB97M-V in C-PCM": 128.2}], "agreement": {"margin": 4.0, "all methods": {"on_each_member's_sign": {"agree": 2, "disagree": 0}, "on_each_pair's_order": {"agree": 0, "disagree": 0, "too_close_to_tell": 1}}, "PBE0-D3(BJ) against ωB97M-V": {"on_each_member's_sign": {"agree": 2, "disagree": 0}, "on_each_pair's_order": {"agree": 1, "disagree": 0}, "mean_difference": -0.25, "mean_absolute_difference_as_percent_of_the_mean_size": 0.2, "mean_absolute_difference_in_changes_between_members_as_percent_of_their_mean_size": 2.0}, "r²SCAN-D4 against ωB97M-V": {"on_each_member's_sign": {"agree": 2, "disagree": 0}, "on_each_pair's_order": {"agree": 1, "disagree": 0}, "mean_difference": -9.15, "mean_absolute_difference_as_percent_of_the_mean_size": 8.2, "mean_absolute_difference_in_changes_between_members_as_percent_of_their_mean_size": 18.0}, "LC-ωPBE-D3(BJ) against ωB97M-V": {"on_each_member's_sign": {"agree": 2, "disagree": 0}, "on_each_pair's_order": {"agree": 1, "disagree": 0}, "mean_difference": 3.3, "mean_absolute_difference_as_percent_of_the_mean_size": 3.0, "mean_absolute_difference_in_changes_between_members_as_percent_of_their_mean_size": 12.0}, "ωB97M-V in C-PCM against ωB97M-V": {"on_each_member's_sign": {"agree": 2, "disagree": 0}, "on_each_pair's_order": {"agree": 0, "disagree": 0, "too_close_to_tell": 1}, "mean_difference": 17.5, "mean_absolute_difference_as_percent_of_the_mean_size": 15.7, "mean_absolute_difference_in_changes_between_members_as_percent_of_their_mean_size": 78.0}}}, {"quantity": "the path's highest free energy above the separate reactants at 25 °C, in kJ/mol", "methods_and_checks": ["Each cluster is a free molecule, whose name gives the bond that breaks after a dash, or as atoms 1 and 2 of its SMILES, and one step's rate isn't a film's etch rate. The functionals' values are def2-TZVPD single points by PySCF 2.15.1, in SMD water unless another continuum is named, on B3LYP-D4's structures, which a learned potential proposed, and with B3LYP-D4's vibrations. Any CCSD(T) is Psi4 1.11's DLPNO, with MP2's correction to the basis limit and ωB97M-V's solvation. The separate reactants are the cluster alone, and the etchant with its waters, each at 1 mol/L but for water, which is pure. Every method's barrier is along the path whose top is the lowest found by ωB97M-V, though it may start from a minimum beside that path, and every method's highest free energy is on that same path, which needn't be the lowest by the other methods. These calculations missed their check against measurements. ωB97M-V's barriers are 13 kJ/mol (17%) off on average for molecules in water, and order 49 of 53 clearly different pairs rightly, but its differences are about as far off as the measured ones are large. Against films' etch rates it's 27 kJ/mol (30%) off for Si, Ge and their compounds, and 44 (54%) too low for metals' oxides. It orders only 24 of 35 clear pairs of films rightly, and wrongly makes nitride faster than silica in dilute HF, and Ge slower than Si in H₂O₂.", "The etchant's parts start together, and the cost of bringing them together from a dilute bath is left out."], "members": [{"member": "Si(SiH₃)₃–H", "ωB97M-V": 113.8, "PBE0-D3(BJ)": 113.5, "r²SCAN-D4": 105.1, "LC-ωPBE-D3(BJ)": 117.4, "ωB97M-V in C-PCM": 129.3}, {"member": "Si(GeH₃)₃–H", "ωB97M-V": 108.8, "PBE0-D3(BJ)": 108.6, "r²SCAN-D4": 99.2, "LC-ωPBE-D3(BJ)": 111.8, "ωB97M-V in C-PCM": 128.2}], "agreement": {"margin": 4.0, "all methods": {"on_each_member's_sign": {"agree": 2, "disagree": 0}, "on_each_pair's_order": {"agree": 0, "disagree": 0, "too_close_to_tell": 1}}, "PBE0-D3(BJ) against ωB97M-V": {"on_each_member's_sign": {"agree": 2, "disagree": 0}, "on_each_pair's_order": {"agree": 1, "disagree": 0}, "mean_difference": -0.25, "mean_absolute_difference_as_percent_of_the_mean_size": 0.2, "mean_absolute_difference_in_changes_between_members_as_percent_of_their_mean_size": 2.0}, "r²SCAN-D4 against ωB97M-V": {"on_each_member's_sign": {"agree": 2, "disagree": 0}, "on_each_pair's_order": {"agree": 1, "disagree": 0}, "mean_difference": -9.15, "mean_absolute_difference_as_percent_of_the_mean_size": 8.2, "mean_absolute_difference_in_changes_between_members_as_percent_of_their_mean_size": 18.0}, "LC-ωPBE-D3(BJ) against ωB97M-V": {"on_each_member's_sign": {"agree": 2, "disagree": 0}, "on_each_pair's_order": {"agree": 1, "disagree": 0}, "mean_difference": 3.3, "mean_absolute_difference_as_percent_of_the_mean_size": 3.0, "mean_absolute_difference_in_changes_between_members_as_percent_of_their_mean_size": 12.0}, "ωB97M-V in C-PCM against ωB97M-V": {"on_each_member's_sign": {"agree": 2, "disagree": 0}, "on_each_pair's_order": {"agree": 0, "disagree": 0, "too_close_to_tell": 1}, "mean_difference": 17.5, "mean_absolute_difference_as_percent_of_the_mean_size": 15.7, "mean_absolute_difference_in_changes_between_members_as_percent_of_their_mean_size": 78.0}}}]}